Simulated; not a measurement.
{"series": "Pairs of Sr on a site of Hf with a defect on a site of Hf in monoclinic HfO2, at the charge 0", "what_changes": "the partner", "about": "These values are gathered from the members' own records, and the series may have further members that aren't given here. A pair of members is compared in the methods that have both. The methods disagree on it if two put it in opposite orders, each by more than any stated margin, and it's otherwise too close to tell if one is within that margin. Signs are counted likewise. A percentage is null where the mean size is within the margin. Agreement between methods doesn't show that they're right.", "quantities": [{"quantity": "the relaxation volume, in Å³", "methods_and_checks": ["Plane-wave PAW DFT, from supercells' stresses, with each method on its own lattice. Against measurements, and as a share of their mean size, HSE06 missed the volumes of 12 dopants in Si, Ge, GaAs and diamond by 20% on average, the pressure shifts of 16 levels in Si, Ge, GaAs and InP by 19%, and the traceless dipoles of 6 defects in Si and diamond by 26%, with every clear sign right. Most of those levels' shifts are largely the band's own. No other host was checked, and so no oxide or nitride."], "members": [{"member": "Ta on a site of Hf", "HSE06": 10.0, "DD-r²SCAN": 8.9, "r²SCAN": 9.9}, {"member": "W on a site of Hf", "HSE06": 7.9, "DD-r²SCAN": 7.3, "r²SCAN": 7.7}], "agreement": {"margin": 0.7, "all methods": {"on_each_member's_sign": {"agree": 2, "disagree": 0}, "on_each_pair's_order": {"agree": 1, "disagree": 0}}, "DD-r²SCAN against HSE06": {"on_each_member's_sign": {"agree": 2, "disagree": 0}, "on_each_pair's_order": {"agree": 1, "disagree": 0}, "mean_difference": -0.85, "mean_absolute_difference_as_percent_of_the_mean_size": 9.5, "mean_absolute_difference_in_changes_between_members_as_percent_of_their_mean_size": 23.8}, "r²SCAN against HSE06": {"on_each_member's_sign": {"agree": 2, "disagree": 0}, "on_each_pair's_order": {"agree": 1, "disagree": 0}, "mean_difference": -0.15, "mean_absolute_difference_as_percent_of_the_mean_size": 1.7, "mean_absolute_difference_in_changes_between_members_as_percent_of_their_mean_size": 4.8}}}]}